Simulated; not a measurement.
{"formula": "KSrAsO4", "space_group": "P2_12_12_1", "property": "Bader charges", "method": {"name": "r²SCAN, with Bader's analysis of the density", "program": "our DFT code", "known_error": "In our tests on over 100 crystals, our DFT code's and VASP's mean charges of an element differed by 0.01 e in the median, and by about 0.3 e at most, in perchlorates, where our DFT code's match a calculation with all the electrons."}, "notes": ["A Bader charge is not an oxidation state: in a salt it's usually smaller, and in an alloy it also counts how the atoms share the space.", "Our own script averages the atoms' charges, and gives any maximum of the density on a bond between two like atoms of a non-metal or metalloid to those atoms.", "The remaining notes are on the crystal's structure and ground state.", "The gap in r²SCAN is typically 20 to 30% too narrow, by our tests."], "structure": {"cell": {"a": 5.811, "b": 7.455, "c": 9.893}, "sites": [["K", "4a", 0.0135, 0.0892, 0.4211], ["Sr", "4a", 0.0192, 0.2493, 0.7989], ["As", "4a", 0.0162, 0.5261, 0.4166], ["O", "4a", 0.005, 0.4293, 0.5718], ["O", "4a", 0.0714, 0.7463, 0.4379], ["O", "4a", 0.233, 0.9863, 0.1669], ["O", "4a", 0.2411, 0.4437, 0.3272]], "relaxed_in": "r²SCAN", "starting_structure": "a guess, made by putting other elements into another crystal's structure, and relaxing or resizing it with learned potentials"}, "values": {"mean_charges_e": {"K": 0.85, "Sr": 1.68, "As": 2.76, "O": -1.32}, "mean_basin_volumes_Å3": {"K": 18.2, "Sr": 16.8, "As": 7.6, "O": 16.1}}, "ground_state": {"method": "r²SCAN", "program": "our DFT code", "energy_above_hull_meV_per_atom": 0, "magnetic_order": "none"}, "run_times": {"this_property": ["Our DFT code, r²SCAN single point with Bader charges (28 atoms, 90 k-points): 18 s on 16 vCPUs (Intel Xeon)."]}}